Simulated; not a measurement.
{"film": "amorphous In₂O₃", "defect": "one F in place of an O", "series": "F atoms in place of O in amorphous In₂O₃, from site to site", "method": "Plane-wave PAW DFT in our DFT code, at the one k-point (¼, ¼, ¼) and at the film's own fixed lattice. r²SCAN found the structures, with the middle of a smooth cutoff at 330 eV in the searches and then at 540 eV. HSE06, DD-PBE0 and HISS are single points at those structures, at 510 eV. DD-PBE0 has 1/ε∞ = 0.243 of exact exchange, by the film's calculated ε∞, and HISS is a double range-separated hybrid. An even number of electrons was relaxed without spin, and then tested for a lower magnetic state in r²SCAN, but not in the hybrids. \"HSE06, relaxed\" is no single point, but has each structure converged again in HSE06. At each charge DFT relaxed starting structures about the site. Where a first round of those gave a form of the wanted sort, with an even number of electrons, a learned potential proposed more. The lowest form of that sort was taken, which needn't be the lowest in the cell. Where hops were searched, it then settled, step by step, into any lower minimum that it reaches with its charge kept, either over less than 0.2 eV or, if that minimum is no hop away, by a way no higher than its lowest hop. The film wasn't annealed about it. At +1 it's the ion F⁻ at the chosen O's site, or within 2.5 Å of it. At −1, r²SCAN searched for a form that traps two further electrons on metals, of which one lies within 4.2 Å of that site or of the ion. Where there is none, or the level (+1/−1) lies over the conduction edge, it's a shallow donor as far as this search shows, and any such trap is at most metastable. Its starts had the ion at or beside its site, so that form and level are for an ion that has had no time to diffuse away. Parting into a neutral vacancy and a distant ion is often lower, and is estimated apart, where both were calculated. That adds the vacancy's formation energy to that of the added ion that is its cell's lowest in r²SCAN, with no interaction or barrier. Charge 0 wasn't searched, since all three traps of one electron that we tested gave it to the band in a larger cell. A hop moves the defect by over 1.5 Å, or changes which anions are bonded to each other. It keeps its charge all the way, and in r²SCAN has a barrier back of at least 0.15 eV. Ways on which the charge leaves for a band weren't aimed at, and don't count. A move of under 2.5 Å counts only if the ion both loses a metal and gains one. Changing places with an O was hardly searched. A hop may only cross the void that it's in, and leaving that can take several times as much, so the lowest doesn't show how mobile it is. Its hops were aimed at places between the film's atoms. Most leave its own site vacant, though an O may move in. Those by way of a second vacancy, which may be far lower, weren't searched. A hop's barrier is r²SCAN's highest saddle over the start, with no zero-point energy or correction for images. Where it has several, those within 0.1 eV of that one were tested too, and some lower ones, as where its prefactor is large. Its rate adds the waiting time over any of them that lengthens the wait by a quarter or more in some method. An untested one may still be the slowest. A rate is along that one way, and counts no time in any minimum but the start. A hop's end may fall further. A single hop may be undone, so these aren't the activation energies of diffusion. Climbing-image nudged elastic bands (NEBs) ran towards the likeliest neighbouring minima. A saddle was sought at each hump, and any that converged was relaxed down both sides, until saddles, or NEBs with no hump, joined the two ends, or a few rounds had run. The lowest hops found are given, with each sort of end in turn. Rates are from harmonic transition-state theory with quantum modes and no thermal expansion, times Skodje and Truhlar's tunnelling factor for a parabolic barrier. A prefactor is one saddle's rate divided by exp(−barrier/kT), so it includes the zero-point energy, which the barrier leaves out. Every method's rate has r²SCAN's prefactor, in which any other mode within 15 cm⁻¹ of zero counts as 15. The modes are the whole cell's, at the lower cutoff. Structures and charges are r²SCAN's. A way that was still unjoined after a few rounds of NEBs was dropped, unless those put it under every joined hop, in which case more were run. In, Ga and Zn count as bonded to O, F or N within 2.65, 2.35 and 2.5 Å, and to Cl within 0.35 more. Two anions are bonded within 2.1 Å, or 2.3 with Cl. A metal's count of O leaves out an added O₂. Its bond to O is broken or made if it passes that length by 0.15 Å on both sides.", "film's_making": "The film is modelled by 7 cubic, periodic and stoichiometric cells of 180 atoms, with no surface and no hydrogen of their own. A learned potential cooled each from a melt, at 30 K/ps from 1,900 to 700 K, at no pressure. Most compositions were cooled more slowly, but those like this one then tend to crystallise. 5 more of this film's cells were dropped for beginning to crystallise. r²SCAN relaxed the cells to zero pressure, though a cube keeps a shear stress of about 1 GPa, and aged them: it put a vacancy (neutral, and +2) or a proton at each O, or a hydride beside each metal atom, relaxed, undid that and relaxed again, and kept any form that was over 0.04 eV lower with no O–O or metal–metal bond. A wider search can still find lower ones. A sputtered or ALD film isn't made so, and its structure may differ.", "known_errors": "At 14 sites of seven such defects in two compositions, r²SCAN's search was repeated with about twice the starts and paths. Two, of F and Cl in an O's place, found lower starts and hadn't ended. Of the others' 14 lowest barriers, eight stayed within 0.05 eV, and six fell, by 3 to 23%, so a lower hop is often missed. Converged again in cells four times as large, in r²SCAN at the lower cutoff, 13 barriers moved by 0.06 eV (root mean square; 4% of their mean), and one of them by about 20%. Another, which moves 26 atoms, didn't converge there. At the same structures, 94 r²SCAN barriers, none of them O₂'s, differed in VASP by 0.05 eV (root mean square; 4% of their mean), and the oxide ion's by 9%. Against the RPA at the same structures, 131 barriers of F, Cl, N₂ and the oxide ion differed by 8% in r²SCAN, 4% in HSE06, 5% in DD-PBE0 and 14% in HISS (root mean squares, over their mean of 1.3 eV). These defects' prefactors weren't tested, and nor was the harmonic approximation.", "lab_check": "We know of no measured barrier or rate that is surely this defect's, so these values are unchecked.", "cell": {"atoms": "In72 O108", "side_Å": 13.59, "film's_density_g/cm³": 6.77}, "site": "cell 7, site 91 (In4), an O that was chosen at random, apart from its cell's others", "charges": [{"charge": "+1", "start": {"it_is": "a fluoride ion", "its_anions": [{"atom": "F", "its_metals_(and_how_many_O_each_has)": "In at 2.11 Å (5 O), In at 2.15 Å (5 O), In at 2.27 Å (5 O)", "Bader_charge_e": -0.8}]}, "search": "72 relaxations at neighbouring places, 66 NEBs and 60 saddles, some of which may be the same", "hops": [{"hop": "F moves to another place", "its_move_Å": 3.49, "its_metals": {"kept": "none", "lost": "In3", "gained": "In2"}, "from_its_site_at_the_start_and_the_end_Å": [0.4, 3.2], "an_O_ends_within_1_Å_of_where_it_was": false, "saddles_on_the_way": 2, "at_the_highest": "a rearrangement on the way", "film's_change": {"furthest_move": "F by 3.49 Å", "move_over_0.5_Å": "1 F, 6 O and 2 In", "bonds_broken": "6 In–O", "bonds_made": "3 In–O"}, "saddle": {"its_unstable_mode_moves_most": "O", "its_anions": [{"atom": "F", "its_metals_(and_how_many_O_each_has)": "In at 2.14 Å (5 O), In at 2.18 Å (4 O)", "Bader_charge_e": -0.78}], "moving_O's_metals": "In at 2.04 Å (5 O), In at 2.15 Å (6 O), In at 2.16 Å (5 O)", "atoms_within_3.5_Å_of_the_moving_O_xyz": "O 0.00 0.00 0.00; In 2.03 -0.11 0.15; In -0.60 -1.21 1.67; In -1.95 0.41 -0.83; O -2.22 -1.27 0.35; F -1.00 2.32 -0.67; O 1.51 -0.77 2.18; O 1.94 -1.87 -1.05; O 2.14 2.11 0.41; In 0.37 -1.90 -2.45; O -1.56 -0.90 -2.59; In 0.29 3.00 0.95; O -1.72 0.54 2.91", "imaginary_wavenumber_cm⁻¹": 74}, "end": {"it_is": "a fluoride ion", "its_anions": [{"atom": "F", "its_metals_(and_how_many_O_each_has)": "In at 2.12 Å (5 O), In at 2.23 Å (4 O)", "Bader_charge_e": -0.79}]}, "end_over_the_start_eV": {"r²SCAN": 1.68, "HSE06": 1.55, "DD-PBE0": 1.55, "HISS": 1.56, "HSE06, relaxed": 1.52}, "barrier_eV": {"r²SCAN": 1.87, "HSE06": 1.78, "DD-PBE0": 1.79, "HISS": 1.84, "HSE06, relaxed": 1.76}, "barrier's_range_across_methods": {"eV": 0.11, "percent_of_their_mean": 6}, "zero-point_change_eV": 0.0, "rates": {"100 °C": {"prefactor_THz": 33.0, "log10_of_the_rate_per_second": {"r²SCAN": -11.7, "HSE06": -10.5, "DD-PBE0": -10.6, "HISS": -11.3, "HSE06, relaxed": -10.2}, "range_in_decades": 1.5}, "250 °C": {"prefactor_THz": 38.0, "log10_of_the_rate_per_second": {"r²SCAN": -4.4, "HSE06": -3.5, "DD-PBE0": -3.6, "HISS": -4.1, "HSE06, relaxed": -3.4}, "range_in_decades": 1.1}, "400 °C": {"prefactor_THz": 40.0, "log10_of_the_rate_per_second": {"r²SCAN": -0.4, "HSE06": 0.3, "DD-PBE0": 0.2, "HISS": -0.1, "HSE06, relaxed": 0.4}, "range_in_decades": 0.8}}}], "barriers_of_the_other_hops_that_were_found,_in_r²SCAN_at_the_lower_cutoff_eV": [2.35, 2.38, 2.77, 2.81], "notes": ["While its hops were searched, it settled 0.56 eV under the first search's lowest form, in r²SCAN, and they start from there."]}], "note_on_the_runs": "A run of rough relaxations has up to four, with the time of all and the steps of the longest.", "run_times": ["rough r²SCAN relaxations of a search, in our DFT code, 20 runs (180 atoms): 266 to 2,850 s each on 4 vCPUs (AMD EPYC, Intel Xeon).", "rough r²SCAN bands, with their saddles and descents, in our DFT code, 66 runs (180 atoms): 342 to 12,251 s each on 4 vCPUs (AMD EPYC, Intel Xeon).", "r²SCAN saddle search and single point, in our DFT code (180 atoms): 300 s on 8 vCPUs (AMD EPYC).", "single points in HSE06, DD-PBE0, HISS, with the search for lower states, in our DFT code, 2 runs (180 atoms): 41 to 43 s each on one H100.", "HSE06 saddle search and single point, in our DFT code (180 atoms): 48 s on one H100.", "r²SCAN relaxation and single point, in our DFT code (180 atoms): 244 s on 8 vCPUs (AMD EPYC).", "HSE06 relaxation and single point, in our DFT code (180 atoms): 29 s on one H100.", "the whole cell's rough r²SCAN force constants, by finite differences, in our DFT code, 2 runs (180 atoms): 265 to 301 s each on one H100."]}